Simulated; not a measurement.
{"formula": "Sc3Sn4", "space_group": "Cmcm", "property": "orbital make-up of the electronic states", "method": {"name": "r²SCAN, with Löwdin's projections of the states", "program": "our DFT code", "known_error": "In our tests on 61 crystals, our DFT code and VASP agreed within 0.05 eV on a centre and 1 point on a share nine times in ten, but another choice of orbitals often changes a share by 10 to 60% of itself, and typically moves a centre by 0.1 eV, or by 0.3 for an early metal's d and 0.7 for a metal's p."}, "notes": ["Our DFT code projects the states on free atoms' orbitals, made orthogonal by Löwdin's method, and our own script averages over energy, so counts and shares are approximate.", "A shell's centre is the mean energy of the middle 80% of its filled states, over all its element's atoms, and its marks are the means around their 10% and 90% points. Its count includes its share of the bonds, so a formally empty shell has one too.", "Energies are from the Fermi level, and states are counted down to −17 eV. A shell may have gaps between its marks, so its centre is a mean and needn't be a level. Weight in a distant band can pull a mark far out, and the centre too.", "Densities of states are of both spins, and are converged to about 5%, except beside narrow peaks and in dips. Those at the Fermi level are averaged over about 0.1 eV, so beside a steep edge they take in its tail.", "The rest of the states lies in shells that aren't named, such as most elements' outer s, or in no orbital, as between the atoms. Most metals' empty p shells aren't projected on, so their neighbours' counts and shares take in part of that weight.", "The d shell of Sc is wide enough to take in part of the neighbours' states, so its weight in the filled states and at the Fermi level can be too high.", "These states are calculated without spin–orbit coupling, which would split Sn 5p."], "values": {"filled_shells": {"Sc 3d": {"electrons_per_atom": 1.9, "centre_eV": -1.54, "lower_mark_eV": -5.4, "upper_mark_eV": -0.3}, "Sn 5s": {"electrons_per_atom": 1.4, "centre_eV": -7.41, "lower_mark_eV": -9.7, "upper_mark_eV": -3.0}, "Sn 5p": {"electrons_per_atom": 3.0, "centre_eV": -2.69, "lower_mark_eV": -6.7, "upper_mark_eV": -0.8}}, "states_at_the_fermi_level_per_eV_per_atom": 0.4, "mean_states_per_eV_per_atom_in_ranges_from_the_fermi_level": {"−1.5 to 0 eV": 0.69, "−0.3 to 0 eV": 0.43, "0 to 0.3 eV": 0.39, "0 to 1.5 eV": 0.59}, "shares_at_the_fermi_level_percent": {"Sc 3d": 66, "Sn 5p": 26, "Sn 5s": 3, "the rest": 5}, "states_at_the_fermi_level_per_eV_per_atom_of_its_element": {"Sc 3d": 0.61, "Sn 5s": 0.019, "Sn 5p": 0.18}}, "structure": {"cell": {"a": 4.156, "b": 10.904, "c": 14.966}, "sites": [["Sc", "4c", 0, 0.0859, 0.25], ["Sc", "8f", 0, 0.3449, 0.0976], ["Sn", "4a", 0, 0, 0], ["Sn", "4c", 0, 0.8206, 0.25], ["Sn", "8f", 0, 0.362, 0.6089]], "relaxed_in": "r²SCAN", "starting_structure": "a guess, made by putting other elements into a structure that a learned potential had relaxed, and scaling its cell"}, "ground_state": {"method": "r²SCAN", "program": "our DFT code", "energy_above_hull_meV_per_atom": 73, "magnetic_order": "none"}, "notes_on_the_results": {"notes": ["Within 1.5 eV of the Fermi level the density of states, per eV and atom and averaged over about 0.1 eV, is highest (1.04) at +1.45 eV. Within 1.5 eV of the Fermi level it is lowest (0.35) at +0.35 eV."]}, "run_times": {"this_property": ["Our DFT code, r²SCAN single point with density of states (14 atoms, 243 k-points, 1,445-point k-mesh for the density of states): 56 s on 16 vCPUs (AMD EPYC)."]}}